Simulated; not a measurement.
{"formula": "FrY(BH4)4", "space_group": "I4_1/a", "property": "effective masses", "method": {"name": "r²SCAN without spin–orbit coupling or phonons, as the bare bands' conductivity masses, averaged over each edge's carriers at 300 K", "program": "The DFT code and BoltzTraP2 26.3.1"}, "notes": ["A carrier's mass is the harmonic mean over directions.", "The distance to the next band is the least at one k-point, among the states within 0.1 eV of the edge.", "Coordinates of k are in the reciprocal axes of the conventional cell.", "The remaining notes are on the crystal's structure and ground state.", "Nearly all the compounds of Fr from which the hull is built are copies of like elements' compounds, so a missing competing phase is likelier than usual.", "The gap in r²SCAN is typically 20 to 30% too narrow, by our tests."], "caution": "Some of these results are doubtful; see the notes after them.", "structure": {"origin_choice": 2, "cell": {"a": 7.598, "c": 19.006}, "sites": [["Fr", "4a", 0, 0.25, 0.125], ["Y", "4b", 0, 0.25, 0.625], ["B", "16f", 0.1091, -0.0015, 0.6954], ["H", "16f", 0.0458, 0.4681, 0.7091], ["H", "16f", 0.1156, 0.4678, 0.3684], ["H", "16f", 0.1159, 0.4446, 0.5444], ["H", "16f", 0.1277, 0.0849, 0.9792]], "relaxed_in": "r²SCAN", "starting_structure": "a guess, made by putting other elements into another crystal's structure, with its cell estimated from like compounds, by learned potentials and a fit to DFT's volumes"}, "values": {"electron_mass_mₑ": 2.2, "electron_masses_by_direction_mₑ": {"in the ab plane": 3.1, "along c": 1.4}, "electron_density_of_states_mass_mₑ": 4.9, "effective_density_of_conduction_states_at_300_K_per_cm3": 2.7e+20, "conduction_bottom_at": "near k = (0.18, 0.04, 1)", "distance_to_the_next_conduction_band_eV": 0.0, "hole_mass_mₑ": 10, "hole_masses_by_direction_mₑ": {"in the ab plane": 9.5, "along c": 11}, "hole_density_of_states_mass_mₑ": 12, "effective_density_of_valence_states_at_300_K_per_cm3": 1.1e+21, "valence_top_at": "near k = (0.22, 0.08, 0)", "distance_to_the_next_valence_band_eV": 0.0}, "ground_state": {"method": "r²SCAN", "program": "dft", "energy_above_hull_meV_per_atom": 0, "magnetic_order": "none"}, "notes_on_the_results": {"notes": ["The conduction band comes within 0.02 eV of its bottom at the zone-boundary point k = (0, 0, 1) too."], "on_the_method": {"known_error": "We have no test on bands as narrow as its holes', whose masses depend strongly on the functional, and whose real carriers often hop as small polarons, while in our tests the electrons' masses of 12 semiconductors were 8% off HSE06's."}}, "run_times": {"this_property": ["r²SCAN single point with band energies, 6 runs (44 atoms, 3×3×3 k-mesh): from 5 s (bands at 2 k-points) to 34 s (bands at 320 k-points) on 16 vCPUs (AMD EPYC), summing to 2.1 min.", "BoltzTraP2, band interpolation and Boltzmann transport (44 atoms, 16 bands, 403 irreducible k-points): 5 s on 4 vCPUs (AMD EPYC).", "Together these used 33 vCPU-minutes."]}}